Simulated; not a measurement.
{"property": "nucleation of a metal on a surface: a small cluster, flat against heaped", "metal": "Ta", "atoms": 5, "substrate": "graphene", "series": ["Ta clusters on graphene, by the number of atoms", "Clusters of 5 atoms on graphene, by the metal", "Clusters of 5 Ta atoms, by the substrate"], "slab": "It's one free-standing layer. Its cell has 50 atoms.", "method": "Plane-wave PAW DFT, with a dipole correction, a 4×4 k-mesh and 0.05 eV of Gaussian smearing, from which the energies are extrapolated to none. r²SCAN+rVV10 (cutoff 450 eV) chose the structures. PBEsol (420 eV) and rev-vdW-DF2 (420 eV) relaxed those again wherever they give a value, with no wider search. Each of these has its own lattice constant. In the DFT code each final energy had a search for lower electronic states with collinear spins, which doesn't try every magnetic order. There is no spin–orbit, zero-point or thermal term, and no vibrations were calculated. The free atom is in each method's lowest state, which needn't be the real atom's.", "search": "The learned potentials PET-MAD-S v1.6.0 and PET-OMat-S v1.0.0 (with D3) and a third one relaxed 470 random, grown and altered starts, and any that split or came within 4.3 Å of its periodic image was dropped. r²SCAN+rVV10 at 450 eV on a 2×2 k-mesh shifted off Γ began to relax 17 of their low structures, and went on with 6, of which 3 had the full settings. A potential also chose some of the relaxations' steps, but every structure here ends on DFT's own forces (at most 0.06 eV/Å, or 0.08 in the other relaxed methods).", "definitions": "A cluster is heaped if an atom sits on top of others, or stands over 1.2 Å above one and clearly further from the slab, so an upright one counts. Any other is called flat, and can be tilted, puckered or even three-dimensional. Either may be a saddle. One under which a bond of the slab has parted counts apart, as reacted. Reactions, alloying and defects weren't searched for. But for their difference, the energies are of the lower of flat and heaped, and a positive binding is a gain.", "known_errors": "This method missed our own marks against measurements. In r²SCAN+rVV10, dimers' binding on metals had a median error of 47% (0.09 eV; always guessing the measured median gives 34%), too strong in 6 of 14, with the right sign in 10 of 11 changes over 0.1 eV. Lone atoms' binding, nearly all on metals, had a median error of 26% (0.53 eV; always guessing the measured median gives 15%), too strong in 21 of 26, with the right sign in 48 of 62 changes over 0.1 eV. Whether the flat cluster of six is the lower gave the observed wetting in 50 of 59 pairs, and wrongly said 'wets' in 9 and 'does not wet' in 0, while guessing that metals alone are wetted gets 50. No nitride, silica or passivated face was among these. A search of twice the effort from another seed, on 25 random pairs of this sort, ended over 0.1 eV lower for 8 of 129 structures and as much higher for 1 (by at most 1.2 eV, or 11% of that one's binding against free atoms). It found 6 forms that the first hadn't, and missed 3. With a denser mesh (and a metal one layer thicker) or a wider sheet, the binding per atom of 12 clusters of four against free atoms moved by at most 0.09 eV (2%). Heaped less flat moved by at most 0.11 eV (10% of its mean size), but for one case whose new search missed the lowest heap, by 2.0 eV.", "energies_eV": {"heaped less flat, for the whole cluster (positive if flat is lower)": {"r²SCAN+rVV10": -2.35, "PBEsol": -2.21, "rev-vdW-DF2": -2.26}, "binding per atom, against lone adatoms": {"r²SCAN+rVV10": 3.33}, "binding of the last atom, against a lone adatom": {"r²SCAN+rVV10": 4.78}, "energy per atom over the bulk metal": {"r²SCAN+rVV10": 3.22, "PBEsol": 3.08, "rev-vdW-DF2": 2.98}, "binding per atom, against free atoms": {"r²SCAN+rVV10": 5.09, "PBEsol": 5.85, "rev-vdW-DF2": 5.27}, "binding against two clusters, of 3 and 2 atoms": {"r²SCAN+rVV10": 6.22, "PBEsol": 5.97, "rev-vdW-DF2": 5.96}}, "agreement_on_the_sign": {"heaped less flat, for the whole cluster (positive if flat is lower)": "all 3 methods agree", "binding per atom, against lone adatoms": "all 3 methods agree"}, "structures_in_r²SCAN+rVV10": {"surface_cell_ang": [[12.27, 0.0], [6.14, 10.63]], "flat": {"shape": "planar", "raised_atoms": 0, "distances_between_neighbours_ang": [2.44, 2.44, 2.55, 2.57, 2.57, 2.74, 2.74], "each_atom's_nearest_in_the_slab_ang": ["C 2.22, C 2.53", "C 2.22, C 2.54", "C 2.24, C 2.49", "C 2.18, C 2.47, C 2.47", "C 2.24, C 2.50"], "heights_over_the_clean_slab's_highest_atom_but_H_ang": [2.23, 2.23, 2.1, 2.21], "largest_move_of_a_slab_atom_but_H_ang": 0.12, "bader_charge_e": 2.44, "atoms'_Hirshfeld_moments_muB": [0.5, 0.5, 0.7, 0.1, 0.7], "moment_of_the_cell_muB": 3.0, "work_function_eV": 3.89, "binding_within_the_cluster_lifted_off_and_frozen_eV": 18.44, "binding_of_that_frozen_cluster_to_the_slab_eV": 4.66, "distance_to_its_periodic_image_ang": 7.2, "atoms_from_its_middle_ang": ["Ta -0.51 -1.76 0.03", "Ta -1.78 0.45 0.04", "Ta 1.94 -1.82 0.00", "Ta 0.95 0.55 -0.09", "Ta -0.61 2.59 0.02"], "nearest_slab_atoms_ang": ["C 0.71 0.42 -2.25", "C -0.54 -1.73 -2.19", "C -1.77 0.41 -2.18", "C 1.95 -1.73 -2.23", "C -0.53 2.57 -2.22", "C 1.95 -0.30 -2.18", "C 0.71 1.85 -2.18", "C 0.72 -2.44 -2.08", "C -1.76 1.85 -2.07", "C -0.53 -0.30 -2.09", "C 3.18 -2.44 -2.20", "C -0.53 3.99 -2.19", "C -1.77 -2.44 -2.21", "C -3.00 -0.30 -2.20", "C 3.18 0.42 -2.21", "C 1.95 2.56 -2.20", "C 3.17 -3.85 -2.16", "C -1.75 4.68 -2.16", "C 0.71 -3.87 -2.19", "C -3.01 2.56 -2.18", "C -1.76 -3.85 -2.19", "C 4.40 -1.72 -2.19", "C -4.22 0.41 -2.19", "C 0.71 4.68 -2.18", "C 3.17 1.84 -2.20", "C -3.00 -1.72 -2.21"]}, "heaped": {"shape": "three-dimensional", "raised_atoms": 1, "distances_between_neighbours_ang": [2.61, 2.61, 2.61, 2.61, 2.61, 2.61, 2.62, 2.62, 3.03], "each_atom's_nearest_in_the_slab_ang": ["C 4.39", "C 2.33, C 2.39, C 2.39, C 2.59, C 2.59", "C 2.33, C 2.39, C 2.39, C 2.59, C 2.59", "C 2.52, C 2.53", "C 2.53, C 2.53"], "heights_over_the_clean_slab's_highest_atom_but_H_ang": [3.88, 1.75, 1.74, 2.27, 2.28], "largest_move_of_a_slab_atom_but_H_ang": 0.45, "bader_charge_e": 1.91, "atoms'_Hirshfeld_moments_muB": [0.8, 0.5, 0.5, -0.1, -0.1], "moment_of_the_cell_muB": 1.3, "work_function_eV": 3.63, "binding_within_the_cluster_lifted_off_and_frozen_eV": 21.72, "binding_of_that_frozen_cluster_to_the_slab_eV": 3.72, "distance_to_its_periodic_image_ang": 8.2, "atoms_from_its_middle_ang": ["Ta 0.00 0.00 1.50", "Ta 0.00 -1.52 -0.64", "Ta 0.00 1.52 -0.64", "Ta 2.06 0.00 -0.11", "Ta -2.06 0.00 -0.11"], "nearest_slab_atoms_ang": ["C -0.01 0.72 -2.83", "C -0.01 -0.73 -2.83", "C 1.23 1.43 -2.69", "C -1.24 1.43 -2.68", "C 1.23 -1.44 -2.69", "C -1.24 -1.44 -2.68", "C 2.46 0.70 -2.50", "C 2.46 -0.71 -2.50", "C -2.47 -0.71 -2.50", "C -2.47 0.71 -2.50", "C 1.23 2.84 -2.49", "C -1.24 2.84 -2.49", "C 1.23 -2.85 -2.49", "C -1.24 -2.85 -2.49", "C -0.01 3.55 -2.44", "C -0.01 -3.56 -2.44", "C 3.68 1.42 -2.31", "C 3.68 -1.43 -2.31", "C -3.69 1.42 -2.31", "C -3.69 -1.43 -2.31"]}}, "lone_adatom": {"binding_against_the_free_atom_eV": {"r²SCAN+rVV10": 1.75}, "in_r²SCAN+rVV10": {"each_atom's_nearest_in_the_slab_ang": ["C 2.39, C 2.39, C 2.39, C 2.39, C 2.39, C 2.39"], "heights_over_the_clean_slab's_highest_atom_but_H_ang": [1.89], "largest_move_of_a_slab_atom_but_H_ang": 0.03, "bader_charge_e": 0.78, "atoms'_Hirshfeld_moments_muB": [3.2], "moment_of_the_cell_muB": 4.1, "work_function_eV": 3.85}}, "free_atom's_unpaired_electrons": {"r²SCAN+rVV10": 3.0, "PBEsol": 3.0, "rev-vdW-DF2": 3.0}, "bulk_metal_cohesive_energy_eV": {"r²SCAN+rVV10": 8.31, "PBEsol": 8.93, "rev-vdW-DF2": 8.26}, "clean_slab_in_r²SCAN+rVV10": {"work_function_eV": 4.27}, "other_runs": "Those of the lone adatom, the clean slab and the other references are in this pair's record of two atoms, and each smaller cluster's in its own.", "run_times": ["relaxations with a learned potential, and not DFT, 5 runs (55 atoms): 2 to 28 s each on one shared H100.", "search for a cluster's structures on the learned potential PET-MAD-S v1.6.0 (55 atoms): 220 s on 8 vCPUs (Intel Xeon).", "search for a cluster's structures on the learned potential PET-OMat-S v1.0.0 (55 atoms): 183 s on 8 vCPUs (AMD EPYC).", "r²SCAN+rVV10 points of a first look at a cluster, in the DFT code, 7 runs (55 atoms): 106 to 1,096 s each on 8 vCPUs (AMD EPYC, Intel Xeon).", "r²SCAN+rVV10 points of a first look at a cluster (first steps chosen on PET-MAD-S v1.6.0, corrected to them), in the DFT code, 5 runs (55 atoms): 138 to 333 s each on 8 vCPUs (AMD EPYC, Intel Xeon).", "r²SCAN+rVV10 points of a first look at a cluster (first steps chosen on PET-OMat-S v1.0.0, corrected to them), in the DFT code, 5 runs (55 atoms): 137 to 478 s each on 8 vCPUs (AMD EPYC, Intel Xeon).", "r²SCAN+rVV10 points that relax a cluster, in the DFT code, 2 runs (55 atoms): 95 to 456 s each on 8 vCPUs (AMD EPYC).", "r²SCAN+rVV10 points that relax a cluster (first steps chosen on PET-MAD-S v1.6.0, corrected to them), in the DFT code, 2 runs (55 atoms): 218 to 282 s each on 8 vCPUs (Intel Xeon).", "r²SCAN+rVV10 points that relax a cluster (first steps chosen on PET-OMat-S v1.0.0, corrected to them), in the DFT code, 2 runs (55 atoms): 53 to 115 s each on 8 vCPUs (AMD EPYC).", "r²SCAN+rVV10 points that relax a cluster, with the search for lower states, in the DFT code, 2 runs (55 atoms): 849 to 1,164 s each on 16 vCPUs (Intel Xeon).", "r²SCAN+rVV10 points that relax a cluster, with the search for lower states (first steps chosen on PET-OMat-S v1.0.0, corrected to them), in the DFT code (55 atoms): 316 s on 16 vCPUs (AMD EPYC).", "PBEsol points that relax a cluster, with the search for lower states, in the DFT code (55 atoms): 302 s on 16 vCPUs (AMD EPYC).", "rev-vdW-DF2 points that relax a cluster, with the search for lower states, in the DFT code (55 atoms): 274 s on 16 vCPUs (AMD EPYC).", "r²SCAN+rVV10 single points of a cluster lifted off its slab, with the search for lower states, in the DFT code, 2 runs (5 atoms): 454 to 711 s each on 8 vCPUs (AMD EPYC 9755, Intel Xeon).", "PBEsol points that relax a cluster, with the search for lower states (first steps chosen on PET-OMat-S v1.0.0, corrected to them), in the DFT code (55 atoms): 107 s on 16 vCPUs (AMD EPYC).", "rev-vdW-DF2 points that relax a cluster, with the search for lower states (first steps chosen on PET-OMat-S v1.0.0, corrected to them), in the DFT code (55 atoms): 127 s on 16 vCPUs (AMD EPYC)."]}